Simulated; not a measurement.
{"material": "I-42d CdSiAs₂(101) on P6₃/mmc InGaO₃(11-20)", "family": "junctions of semiconductors and insulators", "design": {"substrate": "InGaO3", "film": "CdSiAs2", "fit": 1}, "method": "One abrupt interface between two stoichiometric slabs in vacuum, at 0 K, with the film strained to the substrate. Indices are on the axes of each space group's standard setting. Each crystal was relaxed beforehand in r²SCAN+rVV10 in VASP. The learned potential PET-MAD ranked its faces and endings, and with D3 chose the arrangement, and but for magnetic metals and some other magnets set the film's thinning and inner displacements and each slab's far face, which DFT holds as they are. r²SCAN+rVV10 in our DFT code (PAW, 480 eV, dipole correction) relaxed up to 6 Å on each side of the interface, and the same atoms of each slab alone, for up to three pairs of endings. The values are those of the pair with the highest work of separation less the cost of its two cuts, which is the potential's less what the bare slabs gain in DFT. Band edges are those of the unstrained bulk crystals in HSE06, plus any spin–orbit shift from r²SCAN in VASP, lined up by the atoms' potentials in each slab's middle, and followed to the interface along any field there.", "check_against_measurements": {"summary": "The valence offsets were compared with published measurements on 103 pairs, whatever face was measured, and the conduction offsets on 40, many of them derived from measured gaps. They were 0.91 and 0.93 eV off (root mean square). Half of the valence offsets were within 0.38 eV, but 19 missed by over 1 eV, and the worst by 3.9 eV. Sorted afterwards, those with a face that is said to be made neutral by a partly filled plane, or with a warning of a field, did no better than predicting no change, and those with a gap of over 6 eV were about 1.2 eV off. The work and the dipole are unchecked. About a fifth of the library was added after this comparison: most of its magnets, ordered alloys and semimetals, every crystal of over 24 atoms, and those with Pr, Nd or a noble gas.", "properties": {"valence offset": {"bar": "missed, with a mean error in a change of 0.92 eV, against a bar of 0.35 and 1.76 for predicting no change", "least_change_taken_as_resolved": "0.95 eV"}, "conduction offset": {"bar": "missed, with a mean error in a change of 0.70 eV, against a bar of 0.35 and 1.42 for predicting no change", "least_change_taken_as_resolved": "0.95 eV"}}}, "known_limit": "Our DFT code often warns that a k-mesh, which is shifted off Γ, lacks the crystal's symmetry. For 107 bulk crystals with that warning, the HSE06 gaps were within 0.1 eV of VASP's. Its effect on the slabs is untested.", "warnings": ["Nothing tests how far the two crystals would react in time, or whether this interface could be grown. Other faces, endings or oxygen contents can give very different values."], "caution": "Some of these results are doubtful; see the notes after them.", "substrate": {"formula": "InGaO3", "space_group": "P6_3/mmc", "lattice_lengths_A": [3.322, 3.322, 12.027], "face": "(11-20)", "cells_in_the_ending": 1, "outer_planes_before_relaxing": "In₂Ga₂O₆, In₂Ga₂O₆ at 1.7 Å", "on_the_relaxed_bare_face": "each element's outermost atom lies at a depth of 0.0 Å for O, 0.2 Å for In and 0.3 Å for Ga", "hse06_gap_eV": 3.3, "r2scan_rvv10_gap_without_spin_orbit_coupling_eV": 2.19, "spin_orbit_coupling_included": true, "bare_ionisation_energy_eV": 7.21, "bare_electron_affinity_eV": 3.92}, "film": {"formula": "CdSiAs2", "space_group": "I-42d", "lattice_lengths_A": [5.9, 5.9, 10.918], "face": "(101)", "cells_in_the_ending": 2, "outer_planes_before_relaxing": "Cd, As at 0.6 Å, Cd at 1.3 Å, As₂ at 2.2 Å", "on_the_relaxed_bare_face": "each element's outermost atom lies at a depth of 0.0 Å for As, 0.5 Å for Cd and 2.1 Å for Si", "note": "The lattice lengths are the unstrained crystal's, and the bare levels the strained film's.", "hse06_gap_eV": 1.45, "r2scan_rvv10_gap_without_spin_orbit_coupling_eV": 1.13, "spin_orbit_coupling_included": true, "bare_ionisation_energy_eV": 4.98, "bare_electron_affinity_eV": 3.53}, "fit": "2 cells of CdSiAs₂(101) on 1 of InGaO₃(11-20), with [010] along [1-100], in 69.2 Å² and 190 atoms; the film is strained by −2.5% and −3.1% in the plane and +2.3% along its normal", "values": {"valence_offset_eV": 2.9, "conduction_offset_eV": 1.05, "work_of_separation_J_per_m2": 0.68, "shortest_distance_across_A": 1.87, "interface_dipole_eV": 0.67, "alignment": "staggered (type II), with the lower conduction edge in InGaO₃ and the higher valence edge in CdSiAs₂"}, "standard_errors": {"valence_offset_eV": 0.2, "conduction_offset_eV": 0.2, "interface_dipole_eV": 0.2}, "definitions": {"valence_offset_eV": "The film's valence edge less the substrate's.", "conduction_offset_eV": "The film's conduction edge less the substrate's.", "work_of_separation_J_per_m2": "The energy to part the interface into two relaxed slabs, with the film still strained.", "shortest_distance_across_A": "The shortest distance between an atom of the substrate and one of the film.", "interface_dipole_eV": "How far joining raises the film's levels against the substrate's, from where a common vacuum level puts them.", "standard_errors": "Rough allowances for tied endings, a field in a slab, charge in r²SCAN's bands or a semimetal's gap on the k-mesh. They aren't statistical, and leave out the method's own error."}, "search": ["the learned potential PET-MAD, with D3's dispersion, relaxed 32 placings, and has a work of separation of 0.73 J/m² for this one", "InGaO₃ ends, before relaxing and in one cell of its face, in In₂Ga₂O₆, In₂Ga₂O₆ at 1.7 Å", "CdSiAs₂(101) is made neutral by a partly filled outer plane, and ends, before relaxing and in 2 cells of its face, in Cd, As at 0.6 Å, Cd at 1.3 Å, As₂ at 2.2 Å"], "other_endings": [], "bonding": "shortest distance across 1.87 Å (As–O, the film's atom first); contacts within 1.17 times their covalent radii and 0.7 Å of both atoms' shortest: As–O 1.4 per nm² at 1.87 Å, Cd–O 4.3 per nm² at 2.17–2.44 Å, As–In 1.4 per nm² at 2.72 Å", "structure": {"cell_A": [[5.753, 0.0, 0.0], [0.0, 12.027, 0.0], [0.0, 0.0, 57.6]], "symbols": "In In Ga Ga O O O O O O In In Ga Ga O O O O O O In In Ga Ga O O O O O O In In Ga Ga O O O O O O In In Ga Ga O O O O O O In In Ga Ga O O O O O O In In Ga Ga O O O O O O In In Ga Ga O O O O O O In In Ga Ga O O O O O O In In Ga Ga O O O O O O In In Ga Ga O O O O O O Cd As Cd As As Si Si As As Si Si As As Cd Cd As As Cd Cd As As Si Si As As Si Si As As Cd Cd As As Cd Cd As As Si Si As As Si Si As As Cd Cd As As Cd Cd As As Si Si As As Si Si As As Cd Cd As As Cd Cd As As Si Si As As Si Si As As Cd As Cd", "substrate_atoms": 110, "positions_from_the_learned_potential_A": [[5.73, 11.67, 6.73], [0.03, 5.65, 6.73], [4.19, 2.96, 6.81], [1.57, 8.97, 6.81], [0.24, 3.33, 6.63], [5.51, 9.35, 6.63], [4.14, 1.07, 6.58], [1.91, 10.85, 6.53], [1.61, 7.08, 6.58], [3.85, 4.84, 6.53], [2.87, 0.06, 8.15], [2.88, 6.08, 8.15], [1.09, 2.98, 8.26], [4.67, 9.0, 8.26], [2.98, 2.9, 8.28], [2.77, 8.91, 8.28], [0.97, 1.01, 8.17], [4.65, 10.97, 8.44], [4.79, 7.02, 8.17], [1.11, 4.96, 8.44], [5.74, 0.05, 9.94], [0.01, 6.07, 9.94], [3.88, 3.02, 9.96], [1.87, 9.03, 9.96], [0.05, 2.94, 9.9], [5.7, 8.95, 9.9], [3.82, 1.06, 9.95], [1.88, 10.99, 9.89], [1.93, 7.07, 9.95], [3.88, 4.97, 9.89], [2.88, 0.0, 11.58], [2.88, 6.01, 11.58], [0.96, 3.01, 11.58], [4.79, 9.02, 11.58], [2.88, 3.01, 11.58], [2.88, 9.02, 11.58], [0.96, 1.05, 11.58], [4.79, 10.98, 11.58], [4.79, 7.07, 11.58], [0.96, 4.96, 11.58], [5.75, 0.0, 13.24], [5.75, 6.01, 13.24], [3.84, 3.01, 13.24], [1.92, 9.02, 13.24], [5.75, 3.01, 13.24], [5.75, 9.02, 13.24], [3.84, 1.05, 13.24], [1.92, 10.98, 13.24], [1.92, 7.07, 13.24], [3.84, 4.96, 13.24], [2.88, 0.0, 14.9], [2.88, 6.01, 14.9], [0.96, 3.01, 14.9], [4.79, 9.02, 14.9], [2.88, 3.01, 14.9], [2.88, 9.02, 14.9], [0.96, 1.05, 14.9], [4.79, 10.98, 14.9], [4.79, 7.07, 14.9], [0.96, 4.96, 14.9], [5.75, 0.0, 16.56], [5.75, 6.01, 16.56], [3.84, 3.01, 16.56], [1.92, 9.02, 16.56], [5.75, 3.01, 16.56], [5.75, 9.02, 16.56], [3.84, 1.05, 16.56], [1.92, 10.98, 16.56], [1.92, 7.07, 16.56], [3.84, 4.96, 16.56], [2.88, 0.0, 18.22], [2.88, 6.01, 18.22], [0.96, 3.01, 18.22], [4.79, 9.02, 18.22], [2.88, 3.01, 18.22], [2.88, 9.02, 18.22], [0.96, 1.05, 18.22], [4.79, 10.98, 18.22], [4.79, 7.07, 18.22], [0.96, 4.96, 18.22], [5.75, 0.04, 19.84], [0.01, 6.05, 19.88], [3.87, 3.02, 19.82], [1.91, 9.02, 19.87], [0.03, 2.97, 19.9], [5.75, 8.94, 19.9], [3.83, 1.08, 19.86], [1.88, 10.99, 19.89], [1.93, 7.04, 19.9], [3.86, 4.97, 19.93], [2.86, 0.02, 21.51], [2.86, 6.01, 21.59], [1.05, 2.98, 21.5], [4.77, 9.0, 21.55], [2.94, 2.98, 21.5], [2.88, 9.03, 21.53], [0.95, 1.02, 21.63], [4.7, 10.99, 21.38], [4.78, 7.02, 21.67], [0.95, 4.93, 21.58], [5.72, 11.62, 23.1], [0.0, 6.01, 23.26], [4.06, 2.93, 23.01], [1.87, 8.98, 23.18], [0.2, 3.1, 23.26], [0.0, 9.36, 23.12], [4.04, 1.07, 23.16], [2.02, 10.98, 23.23], [1.84, 7.08, 23.08], [3.87, 4.78, 23.35], [5.31, 0.02, 50.59], [3.4, 10.51, 51.07], [5.01, 8.85, 49.8], [3.75, 6.59, 49.48], [1.37, 1.14, 49.26], [5.14, 5.09, 48.4], [2.59, 11.15, 48.96], [1.3, 9.29, 48.22], [4.14, 3.06, 48.51], [2.54, 7.4, 47.62], [5.5, 1.39, 47.55], [1.17, 5.57, 47.08], [4.0, 11.66, 47.13], [2.7, 3.56, 46.31], [5.44, 9.69, 46.2], [3.75, 7.8, 45.61], [0.9, 1.82, 45.56], [5.48, 5.95, 44.95], [2.61, 11.96, 44.95], [3.99, 4.02, 44.04], [1.11, 10.03, 44.04], [5.45, 2.26, 43.61], [2.57, 8.28, 43.61], [1.33, 6.43, 42.94], [4.21, 0.42, 42.94], [2.57, 4.59, 42.26], [5.45, 10.6, 42.26], [1.11, 2.84, 41.84], [3.99, 8.85, 41.84], [2.61, 0.9, 40.93], [5.48, 6.91, 40.93], [3.75, 5.07, 40.28], [0.88, 11.09, 40.28], [5.48, 3.23, 39.64], [2.61, 9.24, 39.64], [3.99, 1.3, 38.73], [1.11, 7.31, 38.73], [5.45, 11.57, 38.3], [2.57, 5.56, 38.3], [1.33, 3.71, 37.63], [4.21, 9.73, 37.63], [2.57, 1.87, 36.95], [5.45, 7.88, 36.95], [1.11, 0.12, 36.53], [3.99, 6.13, 36.53], [2.61, 10.21, 35.62], [5.48, 4.2, 35.62], [3.75, 2.35, 34.97], [0.88, 8.37, 34.97], [5.48, 0.51, 34.33], [2.61, 6.53, 34.33], [3.99, 10.61, 33.42], [1.11, 4.59, 33.42], [5.45, 8.85, 33.0], [2.57, 2.84, 33.0], [1.33, 1.0, 32.32], [4.21, 7.01, 32.32], [2.57, 11.18, 31.64], [5.45, 5.16, 31.64], [1.11, 9.43, 31.22], [3.99, 3.41, 31.22], [2.61, 7.49, 30.31], [5.48, 1.48, 30.31], [3.86, 11.53, 29.77], [0.83, 5.69, 29.65], [5.47, 9.62, 28.87], [2.56, 3.85, 29.09], [3.77, 7.81, 27.91], [1.3, 1.76, 28.24], [5.36, 6.11, 27.67], [2.66, 11.9, 27.82], [1.26, 10.32, 26.84], [4.24, 4.14, 27.13], [2.48, 8.52, 25.89], [5.46, 2.2, 26.6], [0.88, 6.68, 25.78], [4.46, 0.1, 26.33], [2.63, 4.86, 25.25], [1.15, 2.62, 24.79], [2.44, 0.35, 24.82]], "relaxed_positions_A": [[5.73, 11.67, 6.73], [0.03, 5.65, 6.73], [4.19, 2.96, 6.81], [1.57, 8.97, 6.81], [0.24, 3.33, 6.63], [5.51, 9.35, 6.63], [4.14, 1.07, 6.58], [1.91, 10.85, 6.53], [1.61, 7.08, 6.58], [3.85, 4.84, 6.53], [2.87, 0.06, 8.15], [2.88, 6.08, 8.15], [1.09, 2.98, 8.26], [4.67, 9.0, 8.26], [2.98, 2.9, 8.28], [2.77, 8.91, 8.28], [0.97, 1.01, 8.17], [4.65, 10.97, 8.44], [4.79, 7.02, 8.17], [1.11, 4.96, 8.44], [5.74, 0.05, 9.94], [0.01, 6.07, 9.94], [3.88, 3.02, 9.96], [1.87, 9.03, 9.96], [0.05, 2.94, 9.9], [5.7, 8.95, 9.9], [3.82, 1.06, 9.95], [1.88, 10.99, 9.89], [1.93, 7.07, 9.95], [3.88, 4.97, 9.89], [2.88, 0.0, 11.58], [2.88, 6.01, 11.58], [0.96, 3.01, 11.58], [4.79, 9.02, 11.58], [2.88, 3.01, 11.58], [2.88, 9.02, 11.58], [0.96, 1.05, 11.58], [4.79, 10.98, 11.58], [4.79, 7.07, 11.58], [0.96, 4.96, 11.58], [5.75, 0.0, 13.24], [5.75, 6.01, 13.24], [3.84, 3.01, 13.24], [1.92, 9.02, 13.24], [5.75, 3.01, 13.24], [5.75, 9.02, 13.24], [3.84, 1.05, 13.24], [1.92, 10.98, 13.24], [1.92, 7.07, 13.24], [3.84, 4.96, 13.24], [2.88, 0.0, 14.9], [2.88, 6.01, 14.9], [0.96, 3.01, 14.9], [4.79, 9.02, 14.9], [2.88, 3.01, 14.9], [2.88, 9.02, 14.9], [0.96, 1.05, 14.9], [4.79, 10.98, 14.9], [4.79, 7.07, 14.9], [0.96, 4.96, 14.9], [5.75, 0.0, 16.56], [5.75, 6.01, 16.56], [3.84, 3.01, 16.56], [1.92, 9.02, 16.56], [5.75, 3.01, 16.56], [5.75, 9.02, 16.56], [3.84, 1.05, 16.56], [1.92, 10.98, 16.56], [1.92, 7.07, 16.56], [3.84, 4.96, 16.56], [2.88, 0.0, 18.22], [2.88, 6.01, 18.22], [0.96, 3.01, 18.22], [4.79, 9.02, 18.22], [2.88, 3.01, 18.22], [2.88, 9.02, 18.22], [0.96, 1.05, 18.22], [4.79, 10.98, 18.22], [4.79, 7.07, 18.22], [0.96, 4.96, 18.22], [5.75, 0.04, 19.86], [0.01, 6.06, 19.9], [3.87, 3.02, 19.83], [1.91, 9.02, 19.9], [0.02, 2.97, 19.88], [5.74, 8.95, 19.89], [3.83, 1.08, 19.85], [1.88, 10.98, 19.87], [1.93, 7.04, 19.88], [3.86, 4.97, 19.91], [2.86, 0.03, 21.52], [2.86, 6.0, 21.59], [1.03, 2.98, 21.5], [4.78, 9.01, 21.56], [2.92, 2.98, 21.48], [2.88, 9.04, 21.53], [0.94, 1.03, 21.6], [4.71, 10.99, 21.39], [4.78, 7.03, 21.65], [0.94, 4.92, 21.56], [5.7, 11.63, 23.14], [-0.02, 6.01, 23.27], [4.02, 2.93, 23.01], [1.88, 8.98, 23.22], [0.16, 3.11, 23.24], [0.0, 9.34, 23.12], [4.02, 1.07, 23.14], [2.01, 10.98, 23.2], [1.8, 7.09, 23.02], [3.85, 4.79, 23.3], [5.33, 0.02, 50.57], [3.42, 10.52, 51.05], [5.03, 8.85, 49.78], [3.77, 6.59, 49.46], [1.39, 1.15, 49.24], [5.16, 5.1, 48.38], [2.61, 11.16, 48.94], [1.32, 9.3, 48.2], [4.16, 3.07, 48.49], [2.56, 7.41, 47.6], [5.52, 1.4, 47.53], [1.19, 5.58, 47.06], [4.02, 11.66, 47.11], [2.72, 3.57, 46.29], [5.46, 9.7, 46.18], [3.76, 7.81, 45.59], [0.92, 1.83, 45.54], [5.5, 5.96, 44.93], [2.62, 11.97, 44.93], [4.01, 4.02, 44.02], [1.13, 10.04, 44.02], [5.47, 2.27, 43.59], [2.59, 8.28, 43.59], [1.35, 6.44, 42.92], [4.23, 0.43, 42.92], [2.59, 4.6, 42.24], [5.47, 10.61, 42.24], [1.13, 2.84, 41.82], [4.01, 8.86, 41.82], [2.63, 0.91, 40.9], [5.5, 6.92, 40.9], [3.77, 5.08, 40.26], [0.9, 11.09, 40.26], [5.5, 3.24, 39.62], [2.62, 9.25, 39.62], [4.01, 1.3, 38.71], [1.13, 7.32, 38.71], [5.47, 11.58, 38.28], [2.59, 5.56, 38.28], [1.35, 3.72, 37.61], [4.23, 9.73, 37.61], [2.59, 1.88, 36.93], [5.47, 7.89, 36.93], [1.13, 0.12, 36.51], [4.01, 6.14, 36.51], [2.63, 10.22, 35.6], [5.5, 4.2, 35.6], [3.77, 2.36, 34.95], [0.9, 8.38, 34.95], [5.5, 0.52, 34.31], [2.62, 6.53, 34.31], [4.01, 10.61, 33.4], [1.13, 4.6, 33.4], [5.47, 8.86, 32.98], [2.59, 2.85, 32.98], [1.35, 1.0, 32.3], [4.23, 7.02, 32.3], [2.59, 11.19, 31.62], [5.47, 5.17, 31.62], [1.13, 9.43, 31.2], [4.01, 3.42, 31.2], [2.63, 7.5, 30.29], [5.5, 1.48, 30.29], [3.9, 11.5, 29.75], [0.84, 5.71, 29.62], [5.52, 9.59, 28.85], [2.56, 3.85, 29.09], [3.77, 7.8, 27.84], [1.34, 1.75, 28.23], [5.35, 6.09, 27.64], [2.69, 11.89, 27.81], [1.3, 10.31, 26.81], [4.25, 4.1, 27.1], [2.51, 8.51, 25.84], [5.52, 2.19, 26.58], [0.88, 6.67, 25.75], [4.51, 0.1, 26.3], [2.63, 4.85, 25.25], [1.17, 2.58, 24.71], [2.45, 0.3, 24.84]], "largest_force_eV_per_A": 0.018}, "notes_on_the_results": {"warnings": ["CdSiAs₂'s bare levels, and so the dipole, are those of its partly filled plane, and may be far from a real surface's. So may the line-up, where the crystals hardly bond.", "In r²SCAN's narrower gaps the two crystals' bands overlap, so charge that passes between them may make the offsets too small.", "The joined cell has rearranged, moving an atom of Cd in CdSiAs₂ by 1.4 Å, and another search could end elsewhere."]}, "run_times": ["structure search with the learned potential PET-MAD and D3 (190 atoms): 498 s on 16 vCPUs (AMD EPYC).", "r²SCAN+rVV10 potentials and edges of a bulk crystal in our DFT code, 2 runs (8 to 10 atoms): 6 to 9 s each on 16 vCPUs (AMD EPYC, Intel Xeon).", "HSE06 band edges of a bulk crystal in our DFT code, 2 runs (8 to 10 atoms): 8 to 12 s each on 16 vCPUs (AMD EPYC).", "r²SCAN+rVV10 relaxation of a slab in our DFT code, 3 runs (80 to 190 atoms): 131 to 1,907 s each on 16 vCPUs (AMD EPYC, Intel Xeon).", "r²SCAN+rVV10 single point of a slab in our DFT code, 3 runs (80 to 190 atoms): 44 to 357 s each on 16 vCPUs (AMD EPYC, Intel Xeon)."]}